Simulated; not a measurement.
{"film": "amorphous Sn–Zn oxide (Sn:Zn = 1:2)", "defect": "an oxygen vacancy", "series": "Oxygen vacancies in amorphous Sn–Zn oxide (Sn:Zn = 1:2), from site to site", "method": "Plane-wave PAW DFT in our DFT code, at the one k-point (¼, ¼, ¼) and at the film's own fixed lattice. r²SCAN found the structures, with the middle of a smooth cutoff at 330 eV in the searches and then at 540 eV. HSE06, DD-PBE0 and HISS are single points at those structures, at 510 eV. DD-PBE0 has 1/ε∞ = 0.269 of exact exchange, by the film's calculated ε∞, and HISS is a double range-separated hybrid. An even number of electrons was relaxed without spin, and then tested for a lower magnetic state in r²SCAN, but in the hybrids only at saddles with a narrow gap. \"HSE06, relaxed\" is no single point, but has each structure converged again in HSE06. At each charge DFT relaxed starting structures about the site, and for a full shell that stayed there a learned potential proposed more. The lowest form at the site was taken, which needn't be the lowest in the cell. Where hops were searched, it then settled, step by step, into any lower minimum that it reaches with its electrons kept, either over less than 0.2 eV or, if that minimum is no hop away, by a way no higher than its lowest hop. Values are for the settled form unless they say otherwise. A vacancy lies at that O site of the perfect film which is left over when all O are matched to those by the least movement, so it can move while trapped electrons stay on some of the same metals. An ionised one often settles at another site, and its main level then includes that move. Annealing, which wasn't done, would let an ionised one find lower sites and the glass close up further about it, and so raise its levels. Where no other start held two electrons, some moved metals or an O by 1 to 3 Å to make room for them, and how fast such a form arises is unknown. A hop moves an O or H by over 1.5 Å to another site, or changes what an H is bonded to. It keeps any trapped electrons at every minimum and saddle on its way, and in r²SCAN has a barrier back of at least 0.15 eV. Its barrier is r²SCAN's highest saddle over the start, with no zero-point energy or correction for images. Where it has several, those within 0.1 eV of that one were tested too, and some lower ones, as where its prefactor is large. Its rate adds the waiting time over any of them that lengthens the wait by a quarter or more in some method. An untested one may still be the slowest. A rate is along that one way, and counts no time in any minimum but the start. A hop's end may fall further. A single hop may be undone, so these aren't the activation energies of diffusion. Climbing-image nudged elastic bands (NEBs) ran towards the likeliest neighbouring minima. A saddle was sought at each hump, and any that converged was relaxed down both sides, until saddles, or NEBs with no hump, joined the two ends, or a few rounds had run. The lowest hops found are given, with each sort of end in turn. Rates are from harmonic transition-state theory with quantum modes and no thermal expansion, times Skodje and Truhlar's tunnelling factor for a parabolic barrier. A prefactor is one saddle's rate divided by exp(−barrier/kT), so it includes the zero-point energy, which the barrier leaves out. Every method's rate has r²SCAN's prefactor, in which any other mode within 15 cm⁻¹ of zero counts as 15. The modes are the whole cell's, at the lower cutoff. Structures and charges are r²SCAN's. A metal counts as bonded to O and to H within 2.6 and 2.35 Å for Sn and 2.5 and 2.25 Å for Zn. A bond to O is broken or made if it passes that by 0.15 Å on both sides. Coordinates are in Å from the O, the vacant site, the H or the middle of two H.", "film's_making": "The film is modelled by 6 cubic and periodic cells of 154 atoms, with no surface and no hydrogen of their own. They're fully oxidised (Sn at +4, Zn at +2), so no cation dopes them, and they have no carriers. A learned potential cooled each from a melt, at 30 K/ps from 1,900 to 700 K, at no pressure. Its cations began mixed at random, and cells so small can't show whether they would separate. 1 more of this film's cells was dropped for beginning to crystallise. r²SCAN relaxed the cells to zero pressure, though a cube keeps a shear stress, mostly of 1 to 2 GPa, and aged them: it put a vacancy (neutral, and +2) or a proton at each O, or a hydride beside each metal atom, relaxed, undid that and relaxed again, and kept forms that were over 0.04 eV lower with no O–O or metal–metal bond. A wider search can still find lower ones. A sputtered or ALD film isn't made so, and its structure may differ.", "known_errors": "A random sample of defects was repeated, across some tens of amorphous oxides of In or Sn with various other cations. At the same structures, 55 r²SCAN barriers differed in VASP by 0.04 eV (root mean square; 5% of their mean). Against the RPA at the same structures, 227 barriers differed by 14% of their mean in r²SCAN, 8% in HSE06, 7% in DD-PBE0 and 18% in HISS (root mean squares). On average r²SCAN's were 7% lower, and HISS's 7% higher. The following tests are of the same methods in amorphous In–Ga–Zn oxides, and not in this film. At 34 sites r²SCAN's search was repeated with twice the effort and another seed. Of their 50 lowest barriers, 37 stayed within 0.05 eV. The rest moved by a median of 24%, and three several-fold, mostly as the defect began in another form. At the full cutoff and with opposite finite differences, 12 hops' r²SCAN prefactors moved by 0.08 of a decade (root mean square; 20%), but the harmonic approximation itself wasn't tested. Converged again in cells eight times as large, in r²SCAN at the lower cutoff, 61 barriers moved by 0.10 eV (root mean square; 12% of their mean), and most where the defect rearranges the film widely. Nine more had saddles whose filled level lay over r²SCAN's conduction edge or within 0.3 eV of it, and at least four of those ionised. Even with their electrons kept at the defect, the nine fell by 25% on average (17% in HSE06 at those structures), and two by over 75%. ", "lab_check": "Nothing that this method gives for defects in this film has been checked against measurements. Against six measured amorphous oxides with Sn or Mg, HSE06's gaps were on average 31% too narrow, and HISS's and DD-PBE0's 12 and 15% off (root mean squares). What follows is of the same method in oxides of In, Ga and Zn alone. We found no measured barrier or rate that is known to be this defect's, so these values are unchecked. Models of films' anneals and transistors' drift that were built on like calculations have missed their tests against measurements.", "cell": {"atoms": "Sn22 Zn44 O88", "side_Å": 12.62, "film's_density_g/cm³": 5.98}, "site": "cell 5, site 136 (Zn4), an O that was chosen at random, apart from its cell's others", "charges": [{"charge": "+2", "start": {"vacant_O_site_in_the_perfect_film": {"its_metals_(and_how_many_O_each_has)": "Zn at 1.90 Å (4 O), Zn at 1.93 Å (4 O), Zn at 1.99 Å (4 O), Zn at 2.00 Å (4 O)", "Bader_charge_e": -1.28, "electron's_potential_energy_over_the_mean_at_O_eV": 0.12}}, "search": "11 relaxations at neighbouring places, 23 NEBs and 26 saddles", "hops": [{"hop": "the vacancy moves", "saddles_on_the_way": 1, "film's_change": {"furthest_move": "O by 2.27 Å", "move_over_0.5_Å": "3 O and 5 Zn", "bonds_broken": "1 Sn–O and 6 Zn–O", "bonds_made": "8 Zn–O"}, "saddle": {"its_unstable_mode_moves_most": "O", "moving_O's_metals": "Zn at 1.82 Å (3 O), Zn at 1.86 Å (3 O), Sn at 2.23 Å (6 O)", "atoms_within_3.5_Å_of_the_moving_O_xyz": "O 0.00 0.00 0.00; Zn -0.17 -0.76 1.64; Zn -0.85 0.20 -1.65; Sn 2.01 0.85 -0.48; O 0.72 1.32 -2.02; Zn -0.56 2.06 1.44; O 1.11 2.43 0.59; O 2.62 -0.27 1.11; O 0.11 0.76 2.81; O 0.46 -2.28 2.50; Zn 2.09 -2.46 1.25", "imaginary_wavenumber_cm⁻¹": 98}, "end": {"metals_about_the_emptied_site": "SnZn3"}, "end_over_the_start_eV": {"r²SCAN": -0.67, "HSE06": -0.77, "DD-PBE0": -0.78, "HISS": -0.91, "HSE06, relaxed": -0.78}, "barrier_eV": {"r²SCAN": 0.44, "HSE06": 0.38, "DD-PBE0": 0.38, "HISS": 0.33, "HSE06, relaxed": 0.38}, "barrier's_range_across_methods": {"eV": 0.11, "percent_of_their_mean": 29}, "repeats": [{"method": "Exact exchange with RPA correlation in our DFT code, on r²SCAN's orbitals, with a screening cutoff of 200 eV and at the same k-point and structures. The program warns of so coarse a mesh, but in one InGaZnO₄ cell a 2×2×2 one moved a level and two barriers by under 0.01 eV (about 1% of a barrier).", "barrier_eV": 0.41}], "zero-point_change_eV": 0.01, "rates": {"100 °C": {"prefactor_THz": 15.0, "log10_of_the_rate_per_second": {"r²SCAN": 7.2, "HSE06": 8.1, "DD-PBE0": 8.1, "HISS": 8.7, "HSE06, relaxed": 8.1}, "range_in_decades": 1.5}, "250 °C": {"prefactor_THz": 18.0, "log10_of_the_rate_per_second": {"r²SCAN": 9.0, "HSE06": 9.6, "DD-PBE0": 9.6, "HISS": 10.1, "HSE06, relaxed": 9.6}, "range_in_decades": 1.1}, "400 °C": {"prefactor_THz": 20.0, "log10_of_the_rate_per_second": {"r²SCAN": 10.0, "HSE06": 10.5, "DD-PBE0": 10.5, "HISS": 10.8, "HSE06, relaxed": 10.5}, "range_in_decades": 0.8}}}, {"hop": "the vacancy moves", "saddles_on_the_way": 3, "at_the_highest": "a rearrangement on the way", "film's_change": {"furthest_move": "O by 2.73 Å", "move_over_0.5_Å": "3 O, 4 Zn and 1 Sn", "bonds_broken": "2 Sn–O and 5 Zn–O", "bonds_made": "1 Sn–O and 5 Zn–O"}, "saddle": {"its_unstable_mode_moves_most": "Sn", "moving_O's_metals": "Zn at 1.92 Å (4 O), Sn at 2.06 Å (6 O), Sn at 2.08 Å (6 O)", "atoms_within_3.5_Å_of_the_moving_O_xyz": "O 0.00 0.00 0.00; Zn 0.38 1.23 1.43; Sn 0.77 -0.55 -1.83; Sn -0.17 -1.75 1.11; O -0.13 -2.36 -0.89; O -0.02 -0.30 2.69; O -1.11 -0.21 -2.63; O 1.40 1.36 -2.10; Sn -2.52 0.69 -1.49; O -2.18 -1.43 1.52; O 1.89 -2.29 1.17; O 1.98 2.31 1.08; O 2.51 -1.45 -1.48; O -0.86 2.57 1.93; O -3.10 1.42 0.24; Zn 2.66 2.05 -0.84", "imaginary_wavenumber_cm⁻¹": 72}, "end": {"metals_about_the_emptied_site": "SnZn3"}, "end_over_the_start_eV": {"r²SCAN": 0.63, "HSE06": 0.52, "DD-PBE0": 0.53, "HISS": 0.58, "HSE06, relaxed": 0.52}, "barrier_eV": {"r²SCAN": 0.92, "HSE06": 0.83, "DD-PBE0": 0.84, "HISS": 0.89, "HSE06, relaxed": 0.82}, "barrier's_range_across_methods": {"eV": 0.11, "percent_of_their_mean": 12}, "zero-point_change_eV": 0.0, "rates": {"100 °C": {"prefactor_THz": 1.1, "log10_of_the_rate_per_second": {"r²SCAN": -0.4, "HSE06": 0.8, "DD-PBE0": 0.7, "HISS": 0.1, "HSE06, relaxed": 1.0}, "range_in_decades": 1.4}, "250 °C": {"prefactor_THz": 1.2, "log10_of_the_rate_per_second": {"r²SCAN": 3.2, "HSE06": 4.1, "DD-PBE0": 4.0, "HISS": 3.5, "HSE06, relaxed": 4.2}, "range_in_decades": 1.0}, "400 °C": {"prefactor_THz": 1.2, "log10_of_the_rate_per_second": {"r²SCAN": 5.2, "HSE06": 5.9, "DD-PBE0": 5.8, "HISS": 5.5, "HSE06, relaxed": 6.0}, "range_in_decades": 0.8}}}, {"hop": "the vacancy moves", "saddles_on_the_way": 1, "film's_change": {"furthest_move": "O by 2.59 Å", "move_over_0.5_Å": "1 O and 3 Zn", "bonds_broken": "2 Sn–O and 3 Zn–O", "bonds_made": "4 Zn–O"}, "saddle": {"its_unstable_mode_moves_most": "O", "moving_O's_metals": "Zn at 1.82 Å (3 O), Zn at 1.96 Å (4 O), Zn at 2.41 Å (4 O)", "atoms_within_3.5_Å_of_the_moving_O_xyz": "O 0.00 0.00 0.00; Zn -1.32 0.73 1.02; Zn 1.60 0.21 1.11; Zn 1.30 1.23 -1.62; O 2.69 0.36 -0.57; Sn -0.71 -1.12 -2.48; O -1.49 -0.87 2.22; O -0.11 0.78 -2.76; Sn -1.47 -2.37 0.79; O 1.03 -2.00 -2.04; O 0.52 -2.99 0.69; O -1.57 -2.66 -1.24; O -2.51 2.08 1.26", "imaginary_wavenumber_cm⁻¹": 119}, "end": {"metals_about_the_emptied_site": "Sn3Zn"}, "end_over_the_start_eV": {"r²SCAN": 0.21, "HSE06": 0.09, "DD-PBE0": 0.09, "HISS": 0.09, "HSE06, relaxed": 0.09}, "barrier_eV": {"r²SCAN": 0.96, "HSE06": 1.0, "DD-PBE0": 1.02, "HISS": 1.14, "HSE06, relaxed": 0.99}, "barrier's_range_across_methods": {"eV": 0.18, "percent_of_their_mean": 17}, "zero-point_change_eV": -0.02, "rates": {"100 °C": {"prefactor_THz": 10.0, "log10_of_the_rate_per_second": {"r²SCAN": 0.0, "HSE06": -0.4, "DD-PBE0": -0.7, "HISS": -2.3, "HSE06, relaxed": -0.4}, "range_in_decades": 2.4}, "250 °C": {"prefactor_THz": 9.9, "log10_of_the_rate_per_second": {"r²SCAN": 3.7, "HSE06": 3.4, "DD-PBE0": 3.2, "HISS": 2.0, "HSE06, relaxed": 3.4}, "range_in_decades": 1.7}, "400 °C": {"prefactor_THz": 9.7, "log10_of_the_rate_per_second": {"r²SCAN": 5.8, "HSE06": 5.5, "DD-PBE0": 5.4, "HISS": 4.5, "HSE06, relaxed": 5.6}, "range_in_decades": 1.3}}}]}, {"charge": "0", "start": {"vacant_O_site_in_the_perfect_film": {"its_metals_(and_how_many_O_each_has)": "Zn at 1.90 Å (4 O), Zn at 1.93 Å (4 O), Zn at 1.99 Å (4 O), Zn at 2.00 Å (4 O)", "Bader_charge_e": -1.28, "electron's_potential_energy_over_the_mean_at_O_eV": 0.12}, "trapped_electrons": {"of_the_highest_filled_level": "Zn with 3 O has 19% (and gains 0.50 e), Zn with 3 O has 17% (and gains 0.50 e), Zn with 3 O has 6% (and gains 0.17 e)", "closest_of_those_metals": "Zn–Zn at 2.45 Å, against 3.17 in the perfect film"}}, "search": "12 relaxations at neighbouring places, 13 NEBs and 15 saddles", "ionising": "It can give electrons to the conduction band. In r²SCAN the lowest such way found has its top 0.58 eV over the start. That is only an upper bound, and has no rate, since the band lies well over its true edge at this k-point. That way is lower than any hop that was found at this charge, so in r²SCAN it would probably ionise first.", "hops": [{"hop": "the vacancy moves", "saddles_on_the_way": 1, "film's_change": {"furthest_move": "O by 2.95 Å", "move_over_0.5_Å": "1 O", "bonds_broken": "1 Sn–O and 2 Zn–O", "bonds_made": "4 Zn–O"}, "saddle": {"its_unstable_mode_moves_most": "O", "moving_O's_metals": "Zn at 2.03 Å (4 O), Zn at 2.05 Å (4 O), Sn at 2.10 Å (5 O), Zn at 2.28 Å (4 O)", "atoms_within_3.5_Å_of_the_moving_O_xyz": "O 0.00 0.00 0.00; Zn 1.22 -1.00 -1.28; Zn 1.40 0.47 1.42; Sn -1.55 1.12 0.88; Zn -0.91 -1.83 1.01; O -0.12 1.30 2.36; O -2.27 -0.57 1.50; O 0.05 -1.82 -2.54; Zn 1.69 -2.25 1.48; O 3.20 0.70 0.64; O 2.56 -2.15 -0.31; O 2.86 -0.11 -1.91; O -1.65 -3.00 -0.47", "imaginary_wavenumber_cm⁻¹": 175}, "end": {"trapped_electrons": {"of_the_highest_filled_level": "Sn with 4 O has 13% (and gains 0.92 e), Zn with 3 O has 7% (and gains 0.22 e)", "closest_of_those_metals": "Sn–Zn at 2.86 Å, against 3.47 in the perfect film"}, "metals_about_the_emptied_site": "SnZn2"}, "end_over_the_start_eV": {"r²SCAN": -0.47, "HSE06": -0.53, "DD-PBE0": -0.55, "HISS": -0.62, "HSE06, relaxed": -0.52}, "barrier_eV": {"r²SCAN": 1.23, "HSE06": 1.54, "DD-PBE0": 1.67, "HISS": 1.99, "HSE06, relaxed": 1.54}, "barrier's_range_across_methods": {"eV": 0.76, "percent_of_their_mean": 48}, "zero-point_change_eV": -0.08, "rates": {"100 °C": {"prefactor_THz": 230.0, "log10_of_the_rate_per_second": {"DD-PBE0": -8.2}}, "250 °C": {"prefactor_THz": 180.0, "log10_of_the_rate_per_second": {"DD-PBE0": -1.8}}, "400 °C": {"prefactor_THz": 160.0, "log10_of_the_rate_per_second": {"DD-PBE0": 1.7}}}, "notes": ["At the saddle, in r²SCAN, HSE06, HISS and relaxed HSE06, the highest filled level lies over the conduction edge or within 0.3 eV of it, so in a larger cell the band may take its electrons.", "At the saddle, in DD-PBE0 and HISS, two electrons are unpaired, though the structure was found without spin.", "At the saddle, the program warns of gap_may_close in DD-PBE0 and HISS."]}], "notes": ["The search went on past any minimum in which its electrons stayed on the same two metals, or in the same lone pair of a Sn, Sb or Ge, and counted that as its own site."]}], "note_on_the_runs": "A run of rough relaxations has up to four, with the time of all and the steps of the longest.", "run_times": ["rough r²SCAN relaxations of a search, in our DFT code, 6 runs (153 atoms): 294 to 512 s each on 4 vCPUs (AMD EPYC).", "rough r²SCAN bands, with their saddles and descents, in our DFT code, 36 runs (153 atoms): 179 to 2,268 s each on 4 vCPUs (AMD EPYC, Intel Xeon).", "r²SCAN saddle search and single point, in our DFT code, 5 runs (153 atoms): 157 to 823 s each on 8 vCPUs (AMD EPYC, Intel Xeon).", "single points in HSE06, DD-PBE0, HISS, with the search for lower states, in our DFT code, 8 runs (153 atoms): 34 to 188 s each on one H100.", "HSE06 saddle search and single point, in our DFT code, 4 runs (153 atoms): 26 to 28 s each on one H100.", "r²SCAN relaxation and single point, in our DFT code, 4 runs (153 atoms): 174 to 242 s each on 8 vCPUs (AMD EPYC).", "HSE06 relaxation and single point, in our DFT code, 4 runs (153 atoms): 19 to 20 s each on one H100.", "the whole cell's rough r²SCAN force constants, by finite differences, in our DFT code, 6 runs (153 atoms): 2,611 to 7,968 s each on 16 vCPUs (AMD EPYC, Intel Xeon).", "single point with r²SCAN, then the RPA, in our DFT code, 3 runs (153 atoms): 82 to 92 s each on one H100."]}